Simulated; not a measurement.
{"formula": "Cs2Zr7CBr18", "space_group": "R-3", "property": "magnetic ground state among collinear orders", "method": {"name": "r²SCAN+rVV10", "program": "dft", "known_error": "On insulators without a U in our tests, it told rightly whether a magnet has a net moment or is an antiferromagnet in 124 of 135, missed measured ordered moments by 0.4 μB on average, and gave an order to 9 of 22 that really have none. Its competing phases and elements may have used any of our builds. Put on one zero, their energies agreed within 0.13 meV per atom in nine of ten, but about one magnetic run in fifty ended in another state."}, "notes": ["The moments are spins alone, and a site's is that within a sphere whose radius is about 0.4 of its atom's shortest bond.", "A label such as Zr1 counts that element's sites, in the structure's order.", "Without a U, the gap in r²SCAN+rVV10 of a compound with moments on an open d shell can be several times too narrow."], "caution": "Some of these results are doubtful; see the notes after them.", "structure": {"cell": {"a": 9.988, "c": 27.508}, "sites": [["Cs", "6c", 0, 0, 0.277], ["Zr", "3a", 0, 0, 0], ["Zr", "18f", 0.0454, 0.205, 0.5477], ["C", "3b", 0, 0, 0.5], ["Br", "18f", 0.0366, 0.2377, 0.9428], ["Br", "18f", 0.0438, 0.2412, 0.1671], ["Br", "18f", 0.0521, 0.2392, 0.3881]], "relaxed_in": "r²SCAN+rVV10", "starting_structure": "a guess, made by putting other elements into another crystal's structure, and relaxing or resizing it with learned potentials"}, "values": {"magnetic_order": "ferromagnetic", "kind_of_order_is_decided_in_this_method": false, "net_moment_μB_per_formula_unit": 2.0, "magnetisation_T": 0.029, "site_moments_μB": {"Zr1": 0.59, "Zr2": 0.06}, "list_of_orders": [{"order": "spins opposed in all of the Zr1–Zr1 pairs at 9.98 Å and all at 10.82 Å", "energy_meV_per_magnetic_atom": -3.4}, {"order": "spins opposed in half of the Zr1–Zr1 pairs at 9.98 Å and none at 10.82 Å", "energy_meV_per_magnetic_atom": -2.6}, {"order": "parallel spins", "energy_meV_per_magnetic_atom": -1.7}, {"order": "spins opposed in none of the Zr1–Zr1 pairs at 9.98 Å and all at 10.82 Å", "energy_meV_per_magnetic_atom": -1.0}, {"order": "parallel spins on Zr1", "energy_meV_per_magnetic_atom": 0}]}, "ground_state": {"method": "r²SCAN+rVV10", "program": "dft", "energy_above_hull_meV_per_atom": 0}, "notes_on_the_results": {"notes": ["By their coarse meshes of k-points, the list's energies can be several meV off.", "The magnetic order is undecided, since the lowest states are too close to rank with confidence. One of them has opposed spins and no net moment, and the values are for another.", "No state is clearly lower than this one, of those found from 27 collinear starts. The list's distances and energies, per magnetic atom, are from rougher runs with fewer k-points, on one structure close to the final one. With the two compared states relaxed and with the full k-points, the best other state (spins opposed in half of the pairs at 9.98 Å and all at 10.82 Å) lies 1.7 meV per magnetic atom lower. That is so slight that parallel spins are shown by convention. Most of the moment lies outside the spheres of the atoms that count as magnetic, so these energies aren't couplings between those atoms' spins. The atoms that count as magnetic here are 1/7 of the Zr.", "A distortion to a lower symmetry strains the crystal by up to 0.2% and shifts atoms by up to 0.03 Å, which is averaged out in the structure that is given."]}}